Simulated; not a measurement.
{"material": "amorphous Al₄₄Si₄₀Ta₁₆ oxynitride with 16% N", "family": "silicate, aluminate and oxynitride glasses", "design": {"Al": 44, "Mg": 0, "Sr": 0, "La": 0, "Y": 0, "Sc": 0, "Ta": 16, "Ti": 0, "nitrogen": 16}, "nominal_atomic_percent": {"Al": 16.16, "Si": 14.69, "Ta": 5.88, "O": 53.14, "N": 10.12}, "method": "One small cell of this glass, which a learned potential quenched from the melt. r²SCAN in the DFT code relaxed the atoms without spin, in a cell whose volume the potential had set, and HSE06 was run on the result. A gap lies between a cell's highest filled and lowest empty levels at Γ, so tail and defect states count. The formation energy is from the elements' crystals and O₂ and N₂ molecules, with no correction. The quench is many orders of magnitude faster than any real melt's, and the glass has no hydrogen or pores, so a deposited film may be denser or lighter. This composition may crystallise, unmix or lose nitrogen when it is really melted.", "check_against_measurements": "None of these values has been checked against measurements.", "atoms_in_the_cell": {"Al": 13, "N": 8, "O": 42, "Si": 11, "Ta": 5}, "shows_crystalline_order": false, "formation_energy_ev_per_atom": -2.635, "r2scan_gap_ev": 3.077, "hse06_gap_ev": 4.059, "relaxation": {"converged": true, "steps": 7, "energy_change_ev": -0.158, "largest_force_left_ev_per_angstrom": 0.039}, "structure_from_the_learned_potential": {"cubic_cell_side_angstrom": 10.113, "positions_angstrom": {"Al": [[1.64, 8.32, 0.415], [9.754, 8.686, 3.517], [6.339, 6.617, 8.095], [0.188, 3.81, 9.906], [2.157, 9.408, 3.126], [5.836, 0.981, 8.076], [1.173, 8.049, 6.182], [3.68, 8.511, 8.074], [8.49, 7.843, 6.821], [7.486, 10.059, 2.124], [0.208, 1.464, 1.931], [8.508, 1.549, 10.022], [4.984, 2.923, 5.368]], "N": [[3.302, 0.727, 3.377], [3.304, 4.238, 7.221], [3.891, 3.035, 1.955], [9.697, 6.922, 2.882], [8.089, 9.432, 3.7], [8.504, 3.377, 9.227], [5.854, 4.536, 5.121], [0.919, 5.071, 4.778]], "O": [[8.332, 5.158, 4.385], [0.294, 2.11, 0.276], [9.923, 7.635, 0.277], [7.192, 8.787, 6.177], [9.62, 7.186, 5.538], [1.532, 9.879, 9.736], [9.831, 1.781, 7.55], [8.105, 5.713, 0.732], [0.334, 4.955, 1.104], [2.287, 9.208, 7.124], [6.629, 1.238, 9.763], [2.239, 1.696, 7.818], [3.195, 5.234, 3.192], [4.297, 2.454, 9.299], [7.386, 6.226, 6.69], [6.543, 7.209, 4.08], [7.58, 8.789, 0.933], [0.511, 9.915, 2.447], [3.352, 5.145, 0.223], [4.822, 9.751, 8.333], [9.992, 8.867, 7.229], [2.544, 7.548, 9.219], [7.284, 1.58, 7.365], [5.274, 5.547, 2.025], [6.527, 3.546, 0.942], [5.371, 9.352, 4.312], [8.245, 3.78, 6.484], [1.136, 4.731, 8.771], [1.272, 2.426, 2.917], [3.871, 6.622, 5.072], [7.844, 7.723, 8.593], [5.685, 1.832, 4.264], [2.512, 8.27, 1.88], [9.084, 10.054, 9.345], [1.227, 8.746, 4.522], [4.767, 2.049, 6.908], [3.275, 3.144, 4.7], [4.632, 6.984, 7.947], [5.739, 0.615, 2.053], [8.507, 1.331, 1.689], [6.36, 5.154, 8.993], [1.997, 6.537, 6.808]], "Si": [[3.819, 4.782, 1.74], [7.385, 4.498, 10.01], [3.519, 2.651, 7.823], [4.97, 0.59, 3.574], [8.446, 2.642, 7.574], [6.867, 8.747, 4.616], [8.564, 8.57, 9.82], [7.435, 4.907, 5.689], [9.538, 6.243, 1.355], [9.726, 5.992, 4.326], [2.843, 2.379, 3.231]], "Ta": [[2.621, 5.097, 5.348], [5.289, 2.183, 0.8], [5.193, 5.95, 3.915], [0.905, 0.302, 8.089], [2.721, 5.65, 8.532]]}}, "structure_relaxed_by_dft": {"cubic_cell_side_angstrom": 10.113, "positions_angstrom": {"Al": [[1.678, 8.297, 0.412], [9.754, 8.707, 3.497], [6.329, 6.633, 8.077], [0.182, 3.799, 9.914], [2.154, 9.401, 3.121], [5.87, 0.945, 8.075], [1.19, 8.044, 6.179], [3.696, 8.502, 8.079], [8.507, 7.845, 6.82], [7.479, 10.067, 2.126], [0.196, 1.476, 1.955], [8.526, 1.54, 10.022], [4.958, 2.95, 5.383]], "N": [[3.293, 0.717, 3.39], [3.329, 4.231, 7.233], [3.886, 3.022, 1.969], [9.685, 6.929, 2.876], [8.084, 9.423, 3.694], [8.494, 3.368, 9.231], [5.826, 4.562, 5.127], [0.909, 5.068, 4.739]], "O": [[8.319, 5.172, 4.378], [0.29, 2.112, 0.294], [9.922, 7.624, 0.29], [7.196, 8.793, 6.19], [9.631, 7.166, 5.542], [1.551, 9.855, 9.72], [9.847, 1.784, 7.55], [8.094, 5.716, 0.717], [0.322, 4.943, 1.124], [2.3, 9.204, 7.112], [6.641, 1.234, 9.775], [2.275, 1.666, 7.864], [3.216, 5.277, 3.202], [4.302, 2.483, 9.314], [7.395, 6.234, 6.68], [6.52, 7.212, 4.123], [7.583, 8.811, 0.916], [0.522, 9.922, 2.436], [3.311, 5.125, 0.241], [4.839, 9.742, 8.369], [10.016, 8.852, 7.23], [2.555, 7.525, 9.207], [7.312, 1.546, 7.359], [5.27, 5.519, 2.034], [6.514, 3.564, 0.922], [5.374, 9.36, 4.31], [8.233, 3.779, 6.487], [1.098, 4.741, 8.769], [1.266, 2.45, 2.918], [3.818, 6.656, 5.033], [7.854, 7.729, 8.59], [5.667, 1.844, 4.303], [2.523, 8.257, 1.886], [9.118, 10.042, 9.333], [1.222, 8.727, 4.51], [4.781, 2.037, 6.921], [3.252, 3.155, 4.694], [4.643, 7.003, 7.915], [5.745, 0.65, 2.073], [8.506, 1.331, 1.684], [6.36, 5.155, 8.96], [2.0, 6.503, 6.801]], "Si": [[3.82, 4.774, 1.751], [7.38, 4.517, 9.981], [3.539, 2.644, 7.831], [4.96, 0.613, 3.592], [8.459, 2.63, 7.567], [6.869, 8.765, 4.626], [8.572, 8.569, 9.821], [7.415, 4.912, 5.685], [9.526, 6.239, 1.357], [9.703, 6.009, 4.317], [2.832, 2.362, 3.233]], "Ta": [[2.601, 5.103, 5.31], [5.3, 2.196, 0.784], [5.173, 5.977, 3.913], [0.924, 0.286, 8.089], [2.697, 5.621, 8.522]]}}, "run_times": ["a learned potential's quench at 7 K/ps in LAMMPS, 4 melts to a run, 4 runs (400 to 403 atoms): 3,144 to 3,178 s each on 4 vCPUs (AMD EPYC).", "a learned potential's quench of 6 small cells in LAMMPS (82 atoms): 246 s on 4 vCPUs (AMD EPYC).", "r²SCAN relaxation, 6 runs (76 to 82 atoms): 32 to 70 s each on 16 vCPUs (AMD EPYC, Intel Xeon).", "r²SCAN single point, 6 runs (76 to 82 atoms): 5 to 12 s each on 16 vCPUs (AMD EPYC, Intel Xeon).", "HSE06 single point, 6 runs (76 to 82 atoms): 11 to 34 s each on 16 vCPUs (AMD EPYC, Intel Xeon)."]}